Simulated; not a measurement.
{"series": "Thermal ALD on NbSi₂(10-12) with SiHCl3 and then H2", "what_changes": "the metal's precursor", "about": "These values are gathered from the members' own records, and the series may have further members that aren't given here. A pair of members is compared in the methods that have both. The methods disagree on it if two put it in opposite orders, each by more than any stated margin, and it's otherwise too close to tell if one is within that margin. Signs are counted likewise. A percentage is null where the mean size is within the margin. Agreement between methods doesn't show that they're right.", "quantities": [{"quantity": "the lowest temperature at which the precursor by itself goes on depositing its metal, or a carbide, nitride, oxide or phosphide of it, in K", "methods_and_checks": ["Our own mean-field simulations of thermal ALD on one face of the film, every 25 °C from 50 to 650 °C, with rate constants from plane-wave DFT: rev-vdW-DF2's structures and vibrations, and each functional's single points. Doses are 10 Pa of the precursor for 2 s and 100 Pa of each co-reactant for 10 s. optB88-vdW is close kin to rev-vdW-DF2, and RPBE has no dispersion, which can give a molecule a false barrier to landing. The model has only the film's own surface and buries free carbon only where a quantity says so, so it can miss the decomposition that ends a real window. It assumes that by-products never return, so that an uphill cycle can run, that a dose of Si or B limits itself, and that just one layer of a compound film can react in a cycle, and mixes freely. It also assumes that H and a co-reactant's own species don't crowd the precursor's, though in DFT's layers they do. Many windows rest on that, so a note gives rev-vdW-DF2's value with shared crowding where it differs. Each cycle has its own list of steps, whose choice can change a carbon-bearing precursor's growth hundreds of times, and decide whether there is any. A full layer can jam, since a step's products need their whole size in it, which can give a false lack of growth. Growth can be very sensitive to those sizes: making one residue 7% smaller cut one cycle's a hundredfold, and giving fragments that differ only in H their own sizes, in place of one, moved some onsets by over 200 K, in several functionals alike. Growth counts as the film's where it's near its composition, the precursor doesn't go on depositing with its residues, and no one foreign solid stays favoured, with over one atom a nm² of its foreign elements on the face, through all the doses (in unlimited growth, the precursor's) of the last cycle, or of most of the last ones where they swing. One usually is after some dose, so a real film may be impure. Growth doesn't count as self-limited where a longer dose of the precursor, or of a co-reactant with Al or Zn, was found to raise the deposit steeply, to several layers. All four functionals put every checked deposition from a halide, a carbonyl or RuO4 too far uphill, by about half of its enthalpy's mean size, so a lack of growth, or etching, may be false even where they agree. This model missed our pass mark against published processes (70% of each outcome right, and temperatures within 50 K, better than guessing their median and 75% in order). So did an earlier version, whose cases guided its changes. It ran at its own doses, on flat faces, and is fitted to no case, but wasn't built blind to any. Growth counted, self-limited or not, at any temperature that the paper tried, unless one foreign solid stayed favoured. The figures are rev-vdW-DF2's. Its new cases are too few for a pass. Of 6 processes that grew the metal, it grew it in 3, but all of those are just old cases with one more dose. In 6 that grew an oxide or a nitride, it grew no metal, but nothing else either. For 7 precursors, its temperatures of decomposition were a mean 219 K from the published ones (42% of the absolute temperature; +162 K with its sign), or 120 K (23%; +40 K) if their carbon can become graphite, against 85 K for guessing their median. Many of the published ones are only upper bounds, and one is disputed. On the old cases, which are no test of the changes, it grew the metal in 19 of the 24 that did (RPBE in 4, and rev-vdW-DF2 in 2 if every adsorbate crowds every other), and wrongly in 3 of the 11 that didn't. It was off by 78 K (16%; +58 K) in 18 lowest reported temperatures of growth, against 47 K for guessing, and by 267 K (50%; +255 K) in 8 of decomposition, or 126 K (24%; +37 K) with graphite, against 86 K. Temperatures outside 50 to 650 °C count as those ends, and without graphite 9 of the 15 precursors didn't decompose below 650 °C. Most of the processes that grew the metal burn the ligands of Ru, Rh or Ir, and none confirms the model's growth from a chloride, or of a silicide or an aluminide. The model also missed our pass mark on published processes for Co, Cu, Ni, Pt, W and four nitrides, with no silicide or aluminide among them. They were listed beforehand, but the model was then changed after runs on closely related cycles, and a few weren't calculated. In rev-vdW-DF2 it grew the metal in 13 of 15 that did (7 if every adsorbate crowds every other, and 4 in RPBE), though two of those were only a Cu precursor's own decomposition. The count stayed at 13 until more of nitrogen's steps were added, which made it 14, but that came after these results had been seen, so the gain is no test. It grew the metal in just 2 of 12 more that had been set aside as poorer tests. It grew a conducting nitride in 2 of 10 that did, and only from 450 °C. Of 28 that gave an oxide, another nitride or nothing, it wrongly grew the conductor in 11 (4 with that crowding), and nothing in 14. With O₂ or O₃ as the only co-reactant, all 12 processes of Co, Cu, Ni and W really gave oxides, but it gave the metal in 7. It was off by a mean 122 K (23% of the absolute temperature; +89 K with its sign) in 11 lowest reported temperatures of growth, most of all on the nitrides, against 79 K for guessing their median. In 11 temperatures of decomposition, many only bounds and none on Cu or Ni, it was off by 264 K (51%; +264 K), or 135 K (26%; +84 K) with graphite, against 66 K. Those figures count as 650 °C the 2 that didn't grow below that, and the 7 that didn't decompose (1 with graphite)."], "members": [{"member": "Nb(CH3)3Cl2", "note": "No temperature can be given in RPBE. With shared crowding, 573 K. Any metal from the precursor by itself grows at this compound face's rates, though it would soon cover the face, so such growth may be false. The precursor's carbon has no sink in the model's main runs, so any that stays shuts the face, and limits the growth by assumption. A lack of deposition by the precursor alone, or a window's upper end, is therefore no sign that it's stable. In the other limit, if its carbon can also become graphite with no barrier, which may be too easy, the precursor alone first goes on depositing at 300 °C in rev-vdW-DF2. Only bare C atoms and chains become graphite, so any other fragments can jam the face, and delay that by over 100 K. Near or below the simulated amounts of Cl*, DFT's layers rebuild the face or react, so their saturation is unsure, and a real face may go on reacting.", "rev-vdW-DF2": 598.0, "r²SCAN+rVV10": 673.0, "optB88-vdW": 623.0}, {"member": "Nb(CH3O)5", "note": "No temperature can be given in rev-vdW-DF2, r²SCAN+rVV10, optB88-vdW and RPBE. The precursor's carbon has no sink in the model's main runs, so any that stays shuts the face, and limits the growth by assumption. A lack of deposition by the precursor alone, or a window's upper end, is therefore no sign that it's stable. In the other limit, if its carbon can also become graphite with no barrier, which may be too easy, the precursor alone still stops up to 650 °C in rev-vdW-DF2. Other residues, or fragments that don't reach bare C, can still shut the face, so that is no sign of stability either. Near or below the simulated amounts of O*, DFT's layers rebuild the face or react, so their saturation is unsure, and a real face may go on reacting."}, {"member": "Nb(N(CH3)2)5", "note": "No temperature can be given in RPBE. With shared crowding, 723 K. Any metal from the precursor by itself grows at this compound face's rates, though it would soon cover the face, so such growth may be false. The precursor's carbon has no sink in the model's main runs, so any that stays shuts the face, and limits the growth by assumption. A lack of deposition by the precursor alone, or a window's upper end, is therefore no sign that it's stable. In the other limit, if its carbon can also become graphite with no barrier, which may be too easy, the precursor alone first goes on depositing at 475 °C in rev-vdW-DF2. Only bare C atoms and chains become graphite, so any other fragments can jam the face, and delay that by over 100 K. Near or below the simulated amounts of NH* and N*, DFT's layers rebuild the face or react, so their saturation is unsure, and a real face may go on reacting.", "rev-vdW-DF2": 748.0, "r²SCAN+rVV10": 698.0, "optB88-vdW": 673.0}, {"member": "NbBr5", "note": "None up to 923 K in rev-vdW-DF2, r²SCAN+rVV10, optB88-vdW and RPBE. NbBr4 leaves as fast as its vapour pressure in the model allows at 50 °C in rev-vdW-DF2; 50 °C in r²SCAN+rVV10; 100 °C in optB88-vdW. That rate is an upper bound, and the pressure can be several powers of ten off, so any etching, onset or end of growth there is unsure. Near or below the simulated amounts of Br*, DFT's layers rebuild the face or react, so their saturation is unsure, and a real face may go on reacting."}, {"member": "NbCl5", "note": "None up to 923 K in rev-vdW-DF2, r²SCAN+rVV10, optB88-vdW and RPBE. NbCl4 leaves as fast as its vapour pressure in the model allows at 50 °C in r²SCAN+rVV10; 100 °C in optB88-vdW. That rate is an upper bound, and the pressure can be several powers of ten off, so any etching, onset or end of growth there is unsure. Near or below the simulated amounts of Cl*, DFT's layers rebuild the face or react, so their saturation is unsure, and a real face may go on reacting."}, {"member": "NbCp(CO)4", "note": "No temperature can be given in rev-vdW-DF2, r²SCAN+rVV10, optB88-vdW and RPBE. The precursor's carbon has no sink in the model's main runs, so any that stays shuts the face, and limits the growth by assumption. A lack of deposition by the precursor alone, or a window's upper end, is therefore no sign that it's stable. In the other limit, if its carbon can also become graphite with no barrier, which may be too easy, the precursor alone first goes on depositing at 650 °C in rev-vdW-DF2. Only bare C atoms and chains become graphite, so any other fragments can jam the face, and delay that by over 100 K. Near or below the simulated amounts of Nb(Cp)*, DFT's layers rebuild the face or react, so their saturation is unsure, and a real face may go on reacting."}, {"member": "NbF5", "note": "None up to 923 K in rev-vdW-DF2, r²SCAN+rVV10, optB88-vdW and RPBE. Near or below the simulated amounts of F*, DFT's layers rebuild the face or react, so their saturation is unsure, and a real face may go on reacting."}, {"member": "NbH3Cp2", "note": "No temperature can be given in rev-vdW-DF2, r²SCAN+rVV10, optB88-vdW and RPBE. The precursor's carbon has no sink in the model's main runs, so any that stays shuts the face, and limits the growth by assumption. A lack of deposition by the precursor alone, or a window's upper end, is therefore no sign that it's stable. In the other limit, if its carbon can also become graphite with no barrier, which may be too easy, the precursor alone first goes on depositing at 625 °C in rev-vdW-DF2. Only bare C atoms and chains become graphite, so any other fragments can jam the face, and delay that by over 100 K. Near or below the simulated amounts of Nb(Cp)*, DFT's layers rebuild the face or react, so their saturation is unsure, and a real face may go on reacting."}, {"member": "NbI5", "note": "None up to 923 K in rev-vdW-DF2, r²SCAN+rVV10, optB88-vdW and RPBE. NbI4 leaves as fast as its vapour pressure in the model allows at 75 °C in rev-vdW-DF2; 75 °C in r²SCAN+rVV10; 125 °C in optB88-vdW. That rate is an upper bound, and the pressure can be several powers of ten off, so any etching, onset or end of growth there is unsure. In rev-vdW-DF2 NbI5's dose is over 10,000 times its vapour pressure at 50 to 75 °C, so it would probably just condense there. The model doesn't let it, so any growth there may be false. Near or below the simulated amounts of I*, DFT's layers rebuild the face or react, so their saturation is unsure, and a real face may go on reacting."}], "agreement": {"margin": 25.0, "all methods": {"on_each_member's_sign": {"agree": 2, "disagree": 0}, "on_each_pair's_order": {"agree": 0, "disagree": 0, "too_close_to_tell": 1}}, "r²SCAN+rVV10 against rev-vdW-DF2": {"on_each_member's_sign": {"agree": 2, "disagree": 0}, "on_each_pair's_order": {"agree": 0, "disagree": 0, "too_close_to_tell": 1}, "mean_difference": 12.5, "mean_absolute_difference_as_percent_of_the_mean_size": 9.3, "mean_absolute_difference_in_changes_between_members_as_percent_of_their_mean_size": 83.3}, "optB88-vdW against rev-vdW-DF2": {"on_each_member's_sign": {"agree": 2, "disagree": 0}, "on_each_pair's_order": {"agree": 1, "disagree": 0}, "mean_difference": -25.0, "mean_absolute_difference_as_percent_of_the_mean_size": 7.4, "mean_absolute_difference_in_changes_between_members_as_percent_of_their_mean_size": 66.7}}}, {"quantity": "the lowest temperature at which one dose of the precursor by itself leaves a C atom a nm² in broken ligands, in K", "methods_and_checks": ["Our own mean-field simulations of thermal ALD on one face of the film, every 25 °C from 50 to 650 °C, with rate constants from plane-wave DFT: rev-vdW-DF2's structures and vibrations, and each functional's single points. Doses are 10 Pa of the precursor for 2 s and 100 Pa of each co-reactant for 10 s. optB88-vdW is close kin to rev-vdW-DF2, and RPBE has no dispersion, which can give a molecule a false barrier to landing. The model has only the film's own surface and buries free carbon only where a quantity says so, so it can miss the decomposition that ends a real window. It assumes that by-products never return, so that an uphill cycle can run, that a dose of Si or B limits itself, and that just one layer of a compound film can react in a cycle, and mixes freely. It also assumes that H and a co-reactant's own species don't crowd the precursor's, though in DFT's layers they do. Many windows rest on that, so a note gives rev-vdW-DF2's value with shared crowding where it differs. Each cycle has its own list of steps, whose choice can change a carbon-bearing precursor's growth hundreds of times, and decide whether there is any. A full layer can jam, since a step's products need their whole size in it, which can give a false lack of growth. Growth can be very sensitive to those sizes: making one residue 7% smaller cut one cycle's a hundredfold, and giving fragments that differ only in H their own sizes, in place of one, moved some onsets by over 200 K, in several functionals alike. Growth counts as the film's where it's near its composition, the precursor doesn't go on depositing with its residues, and no one foreign solid stays favoured, with over one atom a nm² of its foreign elements on the face, through all the doses (in unlimited growth, the precursor's) of the last cycle, or of most of the last ones where they swing. One usually is after some dose, so a real film may be impure. Growth doesn't count as self-limited where a longer dose of the precursor, or of a co-reactant with Al or Zn, was found to raise the deposit steeply, to several layers. All four functionals put every checked deposition from a halide, a carbonyl or RuO4 too far uphill, by about half of its enthalpy's mean size, so a lack of growth, or etching, may be false even where they agree. This model missed our pass mark against published processes (70% of each outcome right, and temperatures within 50 K, better than guessing their median and 75% in order). So did an earlier version, whose cases guided its changes. It ran at its own doses, on flat faces, and is fitted to no case, but wasn't built blind to any. Growth counted, self-limited or not, at any temperature that the paper tried, unless one foreign solid stayed favoured. The figures are rev-vdW-DF2's. Its new cases are too few for a pass. Of 6 processes that grew the metal, it grew it in 3, but all of those are just old cases with one more dose. In 6 that grew an oxide or a nitride, it grew no metal, but nothing else either. For 7 precursors, its temperatures of decomposition were a mean 219 K from the published ones (42% of the absolute temperature; +162 K with its sign), or 120 K (23%; +40 K) if their carbon can become graphite, against 85 K for guessing their median. Many of the published ones are only upper bounds, and one is disputed. On the old cases, which are no test of the changes, it grew the metal in 19 of the 24 that did (RPBE in 4, and rev-vdW-DF2 in 2 if every adsorbate crowds every other), and wrongly in 3 of the 11 that didn't. It was off by 78 K (16%; +58 K) in 18 lowest reported temperatures of growth, against 47 K for guessing, and by 267 K (50%; +255 K) in 8 of decomposition, or 126 K (24%; +37 K) with graphite, against 86 K. Temperatures outside 50 to 650 °C count as those ends, and without graphite 9 of the 15 precursors didn't decompose below 650 °C. Most of the processes that grew the metal burn the ligands of Ru, Rh or Ir, and none confirms the model's growth from a chloride, or of a silicide or an aluminide. The model also missed our pass mark on published processes for Co, Cu, Ni, Pt, W and four nitrides, with no silicide or aluminide among them. They were listed beforehand, but the model was then changed after runs on closely related cycles, and a few weren't calculated. In rev-vdW-DF2 it grew the metal in 13 of 15 that did (7 if every adsorbate crowds every other, and 4 in RPBE), though two of those were only a Cu precursor's own decomposition. The count stayed at 13 until more of nitrogen's steps were added, which made it 14, but that came after these results had been seen, so the gain is no test. It grew the metal in just 2 of 12 more that had been set aside as poorer tests. It grew a conducting nitride in 2 of 10 that did, and only from 450 °C. Of 28 that gave an oxide, another nitride or nothing, it wrongly grew the conductor in 11 (4 with that crowding), and nothing in 14. With O₂ or O₃ as the only co-reactant, all 12 processes of Co, Cu, Ni and W really gave oxides, but it gave the metal in 7. It was off by a mean 122 K (23% of the absolute temperature; +89 K with its sign) in 11 lowest reported temperatures of growth, most of all on the nitrides, against 79 K for guessing their median. In 11 temperatures of decomposition, many only bounds and none on Cu or Ni, it was off by 264 K (51%; +264 K), or 135 K (26%; +84 K) with graphite, against 66 K. Those figures count as 650 °C the 2 that didn't grow below that, and the 7 that didn't decompose (1 with graphite)."], "members": [{"member": "Nb(CH3)3Cl2", "note": "None up to 923 K in RPBE. Perhaps lower in rev-vdW-DF2, r²SCAN+rVV10 and optB88-vdW. With shared crowding, 398 K. Any metal from the precursor by itself grows at this compound face's rates, though it would soon cover the face, so such growth may be false. The precursor's carbon has no sink in the model's main runs, so any that stays shuts the face, and limits the growth by assumption. A lack of deposition by the precursor alone, or a window's upper end, is therefore no sign that it's stable. In the other limit, if its carbon can also become graphite with no barrier, which may be too easy, the precursor alone first goes on depositing at 300 °C in rev-vdW-DF2. Only bare C atoms and chains become graphite, so any other fragments can jam the face, and delay that by over 100 K. Near or below the simulated amounts of Cl*, DFT's layers rebuild the face or react, so their saturation is unsure, and a real face may go on reacting.", "rev-vdW-DF2": 323.0, "r²SCAN+rVV10": 323.0, "optB88-vdW": 323.0}, {"member": "Nb(CH3O)5", "note": "None up to 923 K in RPBE. With shared crowding, 473 K. The precursor's carbon has no sink in the model's main runs, so any that stays shuts the face, and limits the growth by assumption. A lack of deposition by the precursor alone, or a window's upper end, is therefore no sign that it's stable. In the other limit, if its carbon can also become graphite with no barrier, which may be too easy, the precursor alone still stops up to 650 °C in rev-vdW-DF2. Other residues, or fragments that don't reach bare C, can still shut the face, so that is no sign of stability either. Near or below the simulated amounts of O*, DFT's layers rebuild the face or react, so their saturation is unsure, and a real face may go on reacting.", "rev-vdW-DF2": 348.0, "r²SCAN+rVV10": 423.0, "optB88-vdW": 348.0}, {"member": "Nb(N(CH3)2)5", "note": "None up to 923 K in RPBE. Perhaps lower in rev-vdW-DF2, r²SCAN+rVV10 and optB88-vdW. Any metal from the precursor by itself grows at this compound face's rates, though it would soon cover the face, so such growth may be false. The precursor's carbon has no sink in the model's main runs, so any that stays shuts the face, and limits the growth by assumption. A lack of deposition by the precursor alone, or a window's upper end, is therefore no sign that it's stable. In the other limit, if its carbon can also become graphite with no barrier, which may be too easy, the precursor alone first goes on depositing at 475 °C in rev-vdW-DF2. Only bare C atoms and chains become graphite, so any other fragments can jam the face, and delay that by over 100 K. Near or below the simulated amounts of NH* and N*, DFT's layers rebuild the face or react, so their saturation is unsure, and a real face may go on reacting.", "rev-vdW-DF2": 323.0, "r²SCAN+rVV10": 323.0, "optB88-vdW": 323.0}, {"member": "NbCp(CO)4", "note": "None up to 923 K in RPBE. With shared crowding, 573 K. The precursor's carbon has no sink in the model's main runs, so any that stays shuts the face, and limits the growth by assumption. A lack of deposition by the precursor alone, or a window's upper end, is therefore no sign that it's stable. In the other limit, if its carbon can also become graphite with no barrier, which may be too easy, the precursor alone first goes on depositing at 650 °C in rev-vdW-DF2. Only bare C atoms and chains become graphite, so any other fragments can jam the face, and delay that by over 100 K. Near or below the simulated amounts of Nb(Cp)*, DFT's layers rebuild the face or react, so their saturation is unsure, and a real face may go on reacting.", "rev-vdW-DF2": 498.0, "r²SCAN+rVV10": 548.0, "optB88-vdW": 548.0}, {"member": "NbH3Cp2", "note": "None up to 923 K in RPBE. Perhaps lower in rev-vdW-DF2, r²SCAN+rVV10 and optB88-vdW. With shared crowding, 473 K. The precursor's carbon has no sink in the model's main runs, so any that stays shuts the face, and limits the growth by assumption. A lack of deposition by the precursor alone, or a window's upper end, is therefore no sign that it's stable. In the other limit, if its carbon can also become graphite with no barrier, which may be too easy, the precursor alone first goes on depositing at 625 °C in rev-vdW-DF2. Only bare C atoms and chains become graphite, so any other fragments can jam the face, and delay that by over 100 K. Near or below the simulated amounts of Nb(Cp)*, DFT's layers rebuild the face or react, so their saturation is unsure, and a real face may go on reacting.", "rev-vdW-DF2": 323.0, "r²SCAN+rVV10": 323.0, "optB88-vdW": 323.0}], "agreement": {"margin": 25.0, "all methods": {"on_each_member's_sign": {"agree": 5, "disagree": 0}, "on_each_pair's_order": {"agree": 4, "disagree": 0, "too_close_to_tell": 6}}, "r²SCAN+rVV10 against rev-vdW-DF2": {"on_each_member's_sign": {"agree": 5, "disagree": 0}, "on_each_pair's_order": {"agree": 4, "disagree": 0, "too_close_to_tell": 6}, "mean_difference": 25.0, "mean_absolute_difference_as_percent_of_the_mean_size": 6.9, "mean_absolute_difference_in_changes_between_members_as_percent_of_their_mean_size": 53.3}, "optB88-vdW against rev-vdW-DF2": {"on_each_member's_sign": {"agree": 5, "disagree": 0}, "on_each_pair's_order": {"agree": 4, "disagree": 0, "too_close_to_tell": 6}, "mean_difference": 10.0, "mean_absolute_difference_as_percent_of_the_mean_size": 2.8, "mean_absolute_difference_in_changes_between_members_as_percent_of_their_mean_size": 26.7}}}, {"quantity": "the lowest temperature at which the precursor by itself goes on depositing if its carbon can also become graphite with no barrier, in K", "methods_and_checks": ["Our own mean-field simulations of thermal ALD on one face of the film, every 25 °C from 50 to 650 °C, with rate constants from plane-wave DFT: rev-vdW-DF2's structures and vibrations, and each functional's single points. Doses are 10 Pa of the precursor for 2 s and 100 Pa of each co-reactant for 10 s. optB88-vdW is close kin to rev-vdW-DF2, and RPBE has no dispersion, which can give a molecule a false barrier to landing. The model has only the film's own surface and buries free carbon only where a quantity says so, so it can miss the decomposition that ends a real window. It assumes that by-products never return, so that an uphill cycle can run, that a dose of Si or B limits itself, and that just one layer of a compound film can react in a cycle, and mixes freely. It also assumes that H and a co-reactant's own species don't crowd the precursor's, though in DFT's layers they do. Many windows rest on that, so a note gives rev-vdW-DF2's value with shared crowding where it differs. Each cycle has its own list of steps, whose choice can change a carbon-bearing precursor's growth hundreds of times, and decide whether there is any. A full layer can jam, since a step's products need their whole size in it, which can give a false lack of growth. Growth can be very sensitive to those sizes: making one residue 7% smaller cut one cycle's a hundredfold, and giving fragments that differ only in H their own sizes, in place of one, moved some onsets by over 200 K, in several functionals alike. Growth counts as the film's where it's near its composition, the precursor doesn't go on depositing with its residues, and no one foreign solid stays favoured, with over one atom a nm² of its foreign elements on the face, through all the doses (in unlimited growth, the precursor's) of the last cycle, or of most of the last ones where they swing. One usually is after some dose, so a real film may be impure. Growth doesn't count as self-limited where a longer dose of the precursor, or of a co-reactant with Al or Zn, was found to raise the deposit steeply, to several layers. All four functionals put every checked deposition from a halide, a carbonyl or RuO4 too far uphill, by about half of its enthalpy's mean size, so a lack of growth, or etching, may be false even where they agree. This model missed our pass mark against published processes (70% of each outcome right, and temperatures within 50 K, better than guessing their median and 75% in order). So did an earlier version, whose cases guided its changes. It ran at its own doses, on flat faces, and is fitted to no case, but wasn't built blind to any. Growth counted, self-limited or not, at any temperature that the paper tried, unless one foreign solid stayed favoured. The figures are rev-vdW-DF2's. Its new cases are too few for a pass. Of 6 processes that grew the metal, it grew it in 3, but all of those are just old cases with one more dose. In 6 that grew an oxide or a nitride, it grew no metal, but nothing else either. For 7 precursors, its temperatures of decomposition were a mean 219 K from the published ones (42% of the absolute temperature; +162 K with its sign), or 120 K (23%; +40 K) if their carbon can become graphite, against 85 K for guessing their median. Many of the published ones are only upper bounds, and one is disputed. On the old cases, which are no test of the changes, it grew the metal in 19 of the 24 that did (RPBE in 4, and rev-vdW-DF2 in 2 if every adsorbate crowds every other), and wrongly in 3 of the 11 that didn't. It was off by 78 K (16%; +58 K) in 18 lowest reported temperatures of growth, against 47 K for guessing, and by 267 K (50%; +255 K) in 8 of decomposition, or 126 K (24%; +37 K) with graphite, against 86 K. Temperatures outside 50 to 650 °C count as those ends, and without graphite 9 of the 15 precursors didn't decompose below 650 °C. Most of the processes that grew the metal burn the ligands of Ru, Rh or Ir, and none confirms the model's growth from a chloride, or of a silicide or an aluminide. The model also missed our pass mark on published processes for Co, Cu, Ni, Pt, W and four nitrides, with no silicide or aluminide among them. They were listed beforehand, but the model was then changed after runs on closely related cycles, and a few weren't calculated. In rev-vdW-DF2 it grew the metal in 13 of 15 that did (7 if every adsorbate crowds every other, and 4 in RPBE), though two of those were only a Cu precursor's own decomposition. The count stayed at 13 until more of nitrogen's steps were added, which made it 14, but that came after these results had been seen, so the gain is no test. It grew the metal in just 2 of 12 more that had been set aside as poorer tests. It grew a conducting nitride in 2 of 10 that did, and only from 450 °C. Of 28 that gave an oxide, another nitride or nothing, it wrongly grew the conductor in 11 (4 with that crowding), and nothing in 14. With O₂ or O₃ as the only co-reactant, all 12 processes of Co, Cu, Ni and W really gave oxides, but it gave the metal in 7. It was off by a mean 122 K (23% of the absolute temperature; +89 K with its sign) in 11 lowest reported temperatures of growth, most of all on the nitrides, against 79 K for guessing their median. In 11 temperatures of decomposition, many only bounds and none on Cu or Ni, it was off by 264 K (51%; +264 K), or 135 K (26%; +84 K) with graphite, against 66 K. Those figures count as 650 °C the 2 that didn't grow below that, and the 7 that didn't decompose (1 with graphite)."], "members": [{"member": "Nb(CH3)3Cl2", "note": "No temperature can be given in RPBE. Any metal from the precursor by itself grows at this compound face's rates, though it would soon cover the face, so such growth may be false. The precursor's carbon has no sink in the model's main runs, so any that stays shuts the face, and limits the growth by assumption. A lack of deposition by the precursor alone, or a window's upper end, is therefore no sign that it's stable. In the other limit, if its carbon can also become graphite with no barrier, which may be too easy, the precursor alone first goes on depositing at 300 °C in rev-vdW-DF2. Only bare C atoms and chains become graphite, so any other fragments can jam the face, and delay that by over 100 K. Near or below the simulated amounts of Cl*, DFT's layers rebuild the face or react, so their saturation is unsure, and a real face may go on reacting.", "rev-vdW-DF2": 573.0, "r²SCAN+rVV10": 648.0, "optB88-vdW": 598.0}, {"member": "Nb(CH3O)5", "note": "No temperature can be given in rev-vdW-DF2, r²SCAN+rVV10, optB88-vdW and RPBE. The precursor's carbon has no sink in the model's main runs, so any that stays shuts the face, and limits the growth by assumption. A lack of deposition by the precursor alone, or a window's upper end, is therefore no sign that it's stable. In the other limit, if its carbon can also become graphite with no barrier, which may be too easy, the precursor alone still stops up to 650 °C in rev-vdW-DF2. Other residues, or fragments that don't reach bare C, can still shut the face, so that is no sign of stability either. Near or below the simulated amounts of O*, DFT's layers rebuild the face or react, so their saturation is unsure, and a real face may go on reacting."}, {"member": "Nb(N(CH3)2)5", "note": "No temperature can be given in RPBE. Any metal from the precursor by itself grows at this compound face's rates, though it would soon cover the face, so such growth may be false. The precursor's carbon has no sink in the model's main runs, so any that stays shuts the face, and limits the growth by assumption. A lack of deposition by the precursor alone, or a window's upper end, is therefore no sign that it's stable. In the other limit, if its carbon can also become graphite with no barrier, which may be too easy, the precursor alone first goes on depositing at 475 °C in rev-vdW-DF2. Only bare C atoms and chains become graphite, so any other fragments can jam the face, and delay that by over 100 K. Near or below the simulated amounts of NH* and N*, DFT's layers rebuild the face or react, so their saturation is unsure, and a real face may go on reacting.", "rev-vdW-DF2": 748.0, "r²SCAN+rVV10": 673.0, "optB88-vdW": 673.0}, {"member": "NbCp(CO)4", "note": "No temperature can be given in r²SCAN+rVV10 and RPBE. The precursor's carbon has no sink in the model's main runs, so any that stays shuts the face, and limits the growth by assumption. A lack of deposition by the precursor alone, or a window's upper end, is therefore no sign that it's stable. In the other limit, if its carbon can also become graphite with no barrier, which may be too easy, the precursor alone first goes on depositing at 650 °C in rev-vdW-DF2. Only bare C atoms and chains become graphite, so any other fragments can jam the face, and delay that by over 100 K. Near or below the simulated amounts of Nb(Cp)*, DFT's layers rebuild the face or react, so their saturation is unsure, and a real face may go on reacting.", "rev-vdW-DF2": 923.0, "optB88-vdW": 898.0}, {"member": "NbH3Cp2", "note": "No temperature can be given in r²SCAN+rVV10 and RPBE. The precursor's carbon has no sink in the model's main runs, so any that stays shuts the face, and limits the growth by assumption. A lack of deposition by the precursor alone, or a window's upper end, is therefore no sign that it's stable. In the other limit, if its carbon can also become graphite with no barrier, which may be too easy, the precursor alone first goes on depositing at 625 °C in rev-vdW-DF2. Only bare C atoms and chains become graphite, so any other fragments can jam the face, and delay that by over 100 K. Near or below the simulated amounts of Nb(Cp)*, DFT's layers rebuild the face or react, so their saturation is unsure, and a real face may go on reacting.", "rev-vdW-DF2": 898.0, "optB88-vdW": 898.0}], "agreement": {"margin": 25.0, "all methods": {"on_each_member's_sign": {"agree": 4, "disagree": 0}, "on_each_pair's_order": {"agree": 4, "disagree": 0, "too_close_to_tell": 2}}, "optB88-vdW against rev-vdW-DF2": {"on_each_member's_sign": {"agree": 4, "disagree": 0}, "on_each_pair's_order": {"agree": 5, "disagree": 0, "too_close_to_tell": 1}, "mean_difference": -18.8, "mean_absolute_difference_as_percent_of_the_mean_size": 4.0, "mean_absolute_difference_in_changes_between_members_as_percent_of_their_mean_size": 27.1}, "r²SCAN+rVV10 against rev-vdW-DF2": {"on_each_member's_sign": {"agree": 2, "disagree": 0}, "on_each_pair's_order": {"agree": 0, "disagree": 0, "too_close_to_tell": 1}, "mean_difference": 0.0, "mean_absolute_difference_as_percent_of_the_mean_size": 11.4, "mean_absolute_difference_in_changes_between_members_as_percent_of_their_mean_size": 85.7}}}, {"quantity": "the width of the film's window of self-limited growth up to 400 °C, in K (25 for each temperature in it)", "methods_and_checks": ["Our own mean-field simulations of thermal ALD on one face of the film, every 25 °C from 50 to 650 °C, with rate constants from plane-wave DFT: rev-vdW-DF2's structures and vibrations, and each functional's single points. Doses are 10 Pa of the precursor for 2 s and 100 Pa of each co-reactant for 10 s. optB88-vdW is close kin to rev-vdW-DF2, and RPBE has no dispersion, which can give a molecule a false barrier to landing. The model has only the film's own surface and buries free carbon only where a quantity says so, so it can miss the decomposition that ends a real window. It assumes that by-products never return, so that an uphill cycle can run, that a dose of Si or B limits itself, and that just one layer of a compound film can react in a cycle, and mixes freely. It also assumes that H and a co-reactant's own species don't crowd the precursor's, though in DFT's layers they do. Many windows rest on that, so a note gives rev-vdW-DF2's value with shared crowding where it differs. Each cycle has its own list of steps, whose choice can change a carbon-bearing precursor's growth hundreds of times, and decide whether there is any. A full layer can jam, since a step's products need their whole size in it, which can give a false lack of growth. Growth can be very sensitive to those sizes: making one residue 7% smaller cut one cycle's a hundredfold, and giving fragments that differ only in H their own sizes, in place of one, moved some onsets by over 200 K, in several functionals alike. Growth counts as the film's where it's near its composition, the precursor doesn't go on depositing with its residues, and no one foreign solid stays favoured, with over one atom a nm² of its foreign elements on the face, through all the doses (in unlimited growth, the precursor's) of the last cycle, or of most of the last ones where they swing. One usually is after some dose, so a real film may be impure. Growth doesn't count as self-limited where a longer dose of the precursor, or of a co-reactant with Al or Zn, was found to raise the deposit steeply, to several layers. All four functionals put every checked deposition from a halide, a carbonyl or RuO4 too far uphill, by about half of its enthalpy's mean size, so a lack of growth, or etching, may be false even where they agree. This model missed our pass mark against published processes (70% of each outcome right, and temperatures within 50 K, better than guessing their median and 75% in order). So did an earlier version, whose cases guided its changes. It ran at its own doses, on flat faces, and is fitted to no case, but wasn't built blind to any. Growth counted, self-limited or not, at any temperature that the paper tried, unless one foreign solid stayed favoured. The figures are rev-vdW-DF2's. Its new cases are too few for a pass. Of 6 processes that grew the metal, it grew it in 3, but all of those are just old cases with one more dose. In 6 that grew an oxide or a nitride, it grew no metal, but nothing else either. For 7 precursors, its temperatures of decomposition were a mean 219 K from the published ones (42% of the absolute temperature; +162 K with its sign), or 120 K (23%; +40 K) if their carbon can become graphite, against 85 K for guessing their median. Many of the published ones are only upper bounds, and one is disputed. On the old cases, which are no test of the changes, it grew the metal in 19 of the 24 that did (RPBE in 4, and rev-vdW-DF2 in 2 if every adsorbate crowds every other), and wrongly in 3 of the 11 that didn't. It was off by 78 K (16%; +58 K) in 18 lowest reported temperatures of growth, against 47 K for guessing, and by 267 K (50%; +255 K) in 8 of decomposition, or 126 K (24%; +37 K) with graphite, against 86 K. Temperatures outside 50 to 650 °C count as those ends, and without graphite 9 of the 15 precursors didn't decompose below 650 °C. Most of the processes that grew the metal burn the ligands of Ru, Rh or Ir, and none confirms the model's growth from a chloride, or of a silicide or an aluminide. The model also missed our pass mark on published processes for Co, Cu, Ni, Pt, W and four nitrides, with no silicide or aluminide among them. They were listed beforehand, but the model was then changed after runs on closely related cycles, and a few weren't calculated. In rev-vdW-DF2 it grew the metal in 13 of 15 that did (7 if every adsorbate crowds every other, and 4 in RPBE), though two of those were only a Cu precursor's own decomposition. The count stayed at 13 until more of nitrogen's steps were added, which made it 14, but that came after these results had been seen, so the gain is no test. It grew the metal in just 2 of 12 more that had been set aside as poorer tests. It grew a conducting nitride in 2 of 10 that did, and only from 450 °C. Of 28 that gave an oxide, another nitride or nothing, it wrongly grew the conductor in 11 (4 with that crowding), and nothing in 14. With O₂ or O₃ as the only co-reactant, all 12 processes of Co, Cu, Ni and W really gave oxides, but it gave the metal in 7. It was off by a mean 122 K (23% of the absolute temperature; +89 K with its sign) in 11 lowest reported temperatures of growth, most of all on the nitrides, against 79 K for guessing their median. In 11 temperatures of decomposition, many only bounds and none on Cu or Ni, it was off by 264 K (51%; +264 K), or 135 K (26%; +84 K) with graphite, against 66 K. Those figures count as 650 °C the 2 that didn't grow below that, and the 7 that didn't decompose (1 with graphite)."], "members": [{"member": "Nb(CH3)3Cl2", "note": "Any metal from the precursor by itself grows at this compound face's rates, though it would soon cover the face, so such growth may be false. The precursor's carbon has no sink in the model's main runs, so any that stays shuts the face, and limits the growth by assumption. A lack of deposition by the precursor alone, or a window's upper end, is therefore no sign that it's stable. In the other limit, if its carbon can also become graphite with no barrier, which may be too easy, the precursor alone first goes on depositing at 300 °C in rev-vdW-DF2. Only bare C atoms and chains become graphite, so any other fragments can jam the face, and delay that by over 100 K. In rev-vdW-DF2 at 350 to 400 °C a dose converts or removes nearly all of the main solid in the one layer within reach, so with a deeper reach it might go on. Near or below the simulated amounts of Cl* and Si*, DFT's layers rebuild the face or react, so their saturation is unsure, and a real face may go on reacting.", "rev-vdW-DF2": 0.0, "r²SCAN+rVV10": 0.0, "optB88-vdW": 0.0, "RPBE": 0.0}, {"member": "Nb(CH3O)5", "note": "The precursor's carbon has no sink in the model's main runs, so any that stays shuts the face, and limits the growth by assumption. A lack of deposition by the precursor alone, or a window's upper end, is therefore no sign that it's stable. In the other limit, if its carbon can also become graphite with no barrier, which may be too easy, the precursor alone still stops up to 650 °C in rev-vdW-DF2. Other residues, or fragments that don't reach bare C, can still shut the face, so that is no sign of stability either. Near or below the simulated amounts of Cl*, O* and Si*, DFT's layers rebuild the face or react, so their saturation is unsure, and a real face may go on reacting.", "rev-vdW-DF2": 0.0, "r²SCAN+rVV10": 0.0, "optB88-vdW": 0.0, "RPBE": 0.0}, {"member": "Nb(N(CH3)2)5", "note": "Any metal from the precursor by itself grows at this compound face's rates, though it would soon cover the face, so such growth may be false. The precursor's carbon has no sink in the model's main runs, so any that stays shuts the face, and limits the growth by assumption. A lack of deposition by the precursor alone, or a window's upper end, is therefore no sign that it's stable. In the other limit, if its carbon can also become graphite with no barrier, which may be too easy, the precursor alone first goes on depositing at 475 °C in rev-vdW-DF2. Only bare C atoms and chains become graphite, so any other fragments can jam the face, and delay that by over 100 K. Up to 400 °C the film is etched as NbCl4 in only some functionals (350 to 400 °C in rev-vdW-DF2; 325 to 400 °C in optB88-vdW), so that may be their error. Near or below the simulated amounts of Cl*, NH*, N* and Si*, DFT's layers rebuild the face or react, so their saturation is unsure, and a real face may go on reacting.", "rev-vdW-DF2": 0.0, "r²SCAN+rVV10": 0.0, "optB88-vdW": 0.0, "RPBE": 0.0}, {"member": "NbBr5", "note": "NbBr4 leaves as fast as its vapour pressure in the model allows at 50 °C in rev-vdW-DF2; 50 °C in r²SCAN+rVV10; 100 °C in optB88-vdW. That rate is an upper bound, and the pressure can be several powers of ten off, so any etching, onset or end of growth there is unsure. In rev-vdW-DF2 at 200 to 400 °C a dose converts or removes nearly all of the main solid in the one layer within reach, so with a deeper reach it might go on. Near or below the simulated amounts of Br* and Cl*, DFT's layers rebuild the face or react, so their saturation is unsure, and a real face may go on reacting.", "rev-vdW-DF2": 0.0, "r²SCAN+rVV10": 0.0, "optB88-vdW": 0.0, "RPBE": 0.0}, {"member": "NbCl5", "note": "NbCl4 leaves as fast as its vapour pressure in the model allows at 50 °C in r²SCAN+rVV10; 100 to 125 °C in optB88-vdW. That rate is an upper bound, and the pressure can be several powers of ten off, so any etching, onset or end of growth there is unsure. In rev-vdW-DF2 at 225 to 400 °C a dose converts or removes nearly all of the main solid in the one layer within reach, so with a deeper reach it might go on. Near or below the simulated amounts of Cl* and Si*, DFT's layers rebuild the face or react, so their saturation is unsure, and a real face may go on reacting.", "rev-vdW-DF2": 0.0, "r²SCAN+rVV10": 0.0, "optB88-vdW": 0.0, "RPBE": 0.0}, {"member": "NbCp(CO)4", "note": "The precursor's carbon has no sink in the model's main runs, so any that stays shuts the face, and limits the growth by assumption. A lack of deposition by the precursor alone, or a window's upper end, is therefore no sign that it's stable. In the other limit, if its carbon can also become graphite with no barrier, which may be too easy, the precursor alone first goes on depositing at 650 °C in rev-vdW-DF2. Only bare C atoms and chains become graphite, so any other fragments can jam the face, and delay that by over 100 K. Near or below the simulated amounts of Nb(Cp)*, Cl* and Si*, DFT's layers rebuild the face or react, so their saturation is unsure, and a real face may go on reacting.", "rev-vdW-DF2": 0.0, "r²SCAN+rVV10": 0.0, "optB88-vdW": 0.0, "RPBE": 0.0}, {"member": "NbF5", "note": "In rev-vdW-DF2 at 400 °C a dose converts or removes nearly all of the main solid in the one layer within reach, so with a deeper reach it might go on. Near or below the simulated amounts of Cl*, F* and Si*, DFT's layers rebuild the face or react, so their saturation is unsure, and a real face may go on reacting.", "rev-vdW-DF2": 0.0, "r²SCAN+rVV10": 0.0, "optB88-vdW": 0.0, "RPBE": 0.0}, {"member": "NbH3Cp2", "note": "The precursor's carbon has no sink in the model's main runs, so any that stays shuts the face, and limits the growth by assumption. A lack of deposition by the precursor alone, or a window's upper end, is therefore no sign that it's stable. In the other limit, if its carbon can also become graphite with no barrier, which may be too easy, the precursor alone first goes on depositing at 625 °C in rev-vdW-DF2. Only bare C atoms and chains become graphite, so any other fragments can jam the face, and delay that by over 100 K. Near or below the simulated amounts of Nb(Cp)*, Cl* and Si*, DFT's layers rebuild the face or react, so their saturation is unsure, and a real face may go on reacting.", "rev-vdW-DF2": 0.0, "r²SCAN+rVV10": 0.0, "optB88-vdW": 0.0, "RPBE": 0.0}, {"member": "NbI5", "note": "NbI4 leaves as fast as its vapour pressure in the model allows at 75 °C in rev-vdW-DF2; 75 °C in r²SCAN+rVV10; 125 to 200 °C in optB88-vdW. That rate is an upper bound, and the pressure can be several powers of ten off, so any etching, onset or end of growth there is unsure. In rev-vdW-DF2 NbI5's dose is over 10,000 times its vapour pressure at 50 to 75 °C, so it would probably just condense there. The model doesn't let it, so any growth there may be false. In rev-vdW-DF2 at 225 to 400 °C a dose converts or removes nearly all of the main solid in the one layer within reach, so with a deeper reach it might go on. Near or below the simulated amounts of Cl* and I*, DFT's layers rebuild the face or react, so their saturation is unsure, and a real face may go on reacting.", "rev-vdW-DF2": 0.0, "r²SCAN+rVV10": 0.0, "optB88-vdW": 0.0, "RPBE": 0.0}], "agreement": {"margin": 25.0, "all methods but RPBE": {"on_each_member's_sign": {"agree": 0, "disagree": 0, "too_close_to_tell": 9}, "on_each_pair's_order": {"agree": 0, "disagree": 0, "too_close_to_tell": 36}}, "all methods": {"on_each_member's_sign": {"agree": 0, "disagree": 0, "too_close_to_tell": 9}, "on_each_pair's_order": {"agree": 0, "disagree": 0, "too_close_to_tell": 36}}, "r²SCAN+rVV10 against rev-vdW-DF2": {"on_each_member's_sign": {"agree": 0, "disagree": 0, "too_close_to_tell": 9}, "on_each_pair's_order": {"agree": 0, "disagree": 0, "too_close_to_tell": 36}, "mean_difference": 0.0, "mean_absolute_difference_as_percent_of_the_mean_size": null, "mean_absolute_difference_in_changes_between_members_as_percent_of_their_mean_size": null}, "optB88-vdW against rev-vdW-DF2": {"on_each_member's_sign": {"agree": 0, "disagree": 0, "too_close_to_tell": 9}, "on_each_pair's_order": {"agree": 0, "disagree": 0, "too_close_to_tell": 36}, "mean_difference": 0.0, "mean_absolute_difference_as_percent_of_the_mean_size": null, "mean_absolute_difference_in_changes_between_members_as_percent_of_their_mean_size": null}, "RPBE against rev-vdW-DF2": {"on_each_member's_sign": {"agree": 0, "disagree": 0, "too_close_to_tell": 9}, "on_each_pair's_order": {"agree": 0, "disagree": 0, "too_close_to_tell": 36}, "mean_difference": 0.0, "mean_absolute_difference_as_percent_of_the_mean_size": null, "mean_absolute_difference_in_changes_between_members_as_percent_of_their_mean_size": null}}}]}